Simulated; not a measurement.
{"formula": "FrHgAs", "space_group": "P6_3/mmc", "property": "plasma frequency and Fermi velocity", "method": {"name": "r²SCAN+rVV10", "program": "The DFT code and BoltzTraP2 26.3.1", "known_error": "In our tests on 28 metals, its plasma frequencies missed the measured ones by 13% in the median and were mostly too high, most of all in the magnets Fe and FeSn, at 1.7 and 2.6 times the measured."}, "notes": ["The sums over the Fermi surface are at 300 K, without spin–orbit coupling. The plasma frequency is Drude's, unscreened. All electrons are taken to have one mean free path λ, which isn't calculated. Correlations that make electrons heavier are left out.", "The remaining notes are on the crystal's structure and ground state.", "Nearly all the compounds of Fr from which the hull is built are copies of like elements' compounds, so a missing competing phase is likelier than usual.", "The ground state's two gaps alone don't show whether spin–orbit coupling has inverted the bands."], "caution": "Some of these results are doubtful; see the notes after them.", "structure": {"cell": {"a": 4.585, "c": 11.655}, "sites": [["Fr", "2a", 0, 0, 0], ["Hg", "2c", "1/3", "2/3", 0.25], ["As", "2d", "1/3", "2/3", 0.75]], "relaxed_in": "r²SCAN+rVV10", "starting_structure": "a guess, made by putting other elements into another crystal's structure, with its cell estimated from like compounds, by learned potentials and a fit to DFT's volumes"}, "values": {"plasma_frequency_eV": 0.57, "rms_fermi_velocity_1e5_m_per_s": 3.41, "resistivity_times_mean_free_path_1e-16_ohm_m2": 633, "lowest_plasma_frequency_eV": 0.07, "highest_plasma_frequency_eV": 0.69, "resistivity_times_mean_free_path_along_best_axis_1e-16_ohm_m2": 429, "resistivity_times_mean_free_path_along_worst_axis_1e-16_ohm_m2": null}, "ground_state": {"method": "r²SCAN+rVV10", "program": "dft", "energy_above_hull_meV_per_atom": 0, "magnetic_order": "none"}, "notes_on_the_results": {"notes": ["The plasma frequency is 0.69 eV in the ab plane and 0.07 along c, with a root mean square of 0.57. On their own k-mesh, these sums have 0.038 states per eV and atom at the Fermi level.", "The resistivity times λ is 429 × 10⁻¹⁶ Ω m² in the ab plane and 13000 along c, with a harmonic mean of 633. A product of over 999 isn't given as a value, since it is only rough, and the k-mesh's noise can make it far too low.", "These figures aren't quite converged: between the two densest k-meshes that were used, the lowest, the middle and the highest plasma frequency differ by 0.00, 0.03 and 0.03 eV, and their root mean square by 4%.", "A plasma frequency under 0.2 eV may be mostly the k-mesh's noise.", "A check of the slopes at some points suggests that the interpolation makes the plasma frequency about 4% too low.", "In this method it has few carriers, whose number rests on a slight overlap of the bands, so these figures are only rough.", "The remaining notes are on the crystal's structure and ground state.", "The ground state's bands, in r²SCAN+rVV10, touch or overlap only slightly, and that functional can close a real gap."]}, "run_times": {"this_property": ["r²SCAN+rVV10 single point with band energies (6 atoms, 324 k-points, bands at 42 k-points): 31 s on 4 vCPUs (Intel Xeon).", "r²SCAN+rVV10 single point with band energies, 14 runs (6 atoms, 324 k-points): from 12 s (bands at 96 k-points) to 19 min (bands at 3,332 k-points) on 16 vCPUs (Intel Xeon), summing to 56 min.", "BoltzTraP2, band interpolation and Boltzmann transport, 5 runs (6 atoms, 4 bands): from 3 s (42 irreducible k-points) to 15 s (1,386 irreducible k-points) on 4 vCPUs (AMD EPYC), summing to 28 s.", "BoltzTraP2, band interpolation and Boltzmann transport, 2 runs (6 atoms, 4 bands): 73 s (3,600 irreducible k-points) and 11 min (9,996 irreducible k-points) on 32 vCPUs (Intel Xeon).", "Together these used 21 vCPU-hours."]}}